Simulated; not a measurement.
{"series": "Pairs of an interstitial H with a defect on a site of O in polar orthorhombic HfO2, at the charge 0", "what_changes": "the partner", "about": "These values are gathered from the members' own records, and the series may have further members that aren't given here. A pair of members is compared in the methods that have both. The methods disagree on it if two put it in opposite orders, each by more than any stated margin, and it's otherwise too close to tell if one is within that margin. Signs are counted likewise. A percentage is null where the mean size is within the margin. Agreement between methods doesn't show that they're right.", "quantities": [{"quantity": "the relaxation volume, in Å³", "methods_and_checks": ["Plane-wave PAW DFT, from supercells' stresses, with each method on its own lattice. Against measurements, and as a share of their mean size, HSE06 missed the volumes of 12 dopants in Si, Ge, GaAs and diamond by 20% on average, the pressure shifts of 16 levels in Si, Ge, GaAs and InP by 19%, and the traceless dipoles of 6 defects in Si and diamond by 26%, with every clear sign right. Most of those levels' shifts are largely the band's own. No other host was checked, and so no oxide or nitride."], "members": [{"member": "F on a site of O", "HSE06": 2.8, "DD-r²SCAN": 2.7, "r²SCAN": 2.8}, {"member": "N on a site of O", "HSE06": 2.5, "DD-r²SCAN": 2.5, "r²SCAN": 2.5}], "agreement": {"margin": 0.7, "all methods": {"on_each_member's_sign": {"agree": 2, "disagree": 0}, "on_each_pair's_order": {"agree": 0, "disagree": 0, "too_close_to_tell": 1}}, "DD-r²SCAN against HSE06": {"on_each_member's_sign": {"agree": 2, "disagree": 0}, "on_each_pair's_order": {"agree": 0, "disagree": 0, "too_close_to_tell": 1}, "mean_difference": -0.05, "mean_absolute_difference_as_percent_of_the_mean_size": 1.9, "mean_absolute_difference_in_changes_between_members_as_percent_of_their_mean_size": null}, "r²SCAN against HSE06": {"on_each_member's_sign": {"agree": 2, "disagree": 0}, "on_each_pair's_order": {"agree": 0, "disagree": 0, "too_close_to_tell": 1}, "mean_difference": 0.0, "mean_absolute_difference_as_percent_of_the_mean_size": 0.0, "mean_absolute_difference_in_changes_between_members_as_percent_of_their_mean_size": null}}}]}